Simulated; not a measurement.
{"material": "amorphous Si₇₈Sc₁₃Ti₉ oxide", "family": "silicate, aluminate and oxynitride glasses", "design": {"Al": 0, "Mg": 0, "Sr": 0, "La": 0, "Y": 0, "Sc": 13, "Ta": 0, "Ti": 9, "nitrogen": 0}, "nominal_atomic_percent": {"Si": 26.58, "Sc": 4.43, "Ti": 3.07, "O": 65.93}, "method": "One small cell of this glass, which a learned potential quenched from the melt. r²SCAN in the DFT code relaxed the atoms without spin, in a cell whose volume the potential had set, and HSE06 was run on the result. A gap lies between a cell's highest filled and lowest empty levels at Γ, so tail and defect states count. The formation energy is from the elements' crystals and O₂ and N₂ molecules, with no correction. The quench is many orders of magnitude faster than any real melt's, and the glass has no hydrogen or pores, so a deposited film may be denser or lighter. This composition may crystallise or unmix when it is really melted.", "check_against_measurements": "None of these values has been checked against measurements.", "atoms_in_the_cell": {"O": 53, "Sc": 2, "Si": 22, "Ti": 3}, "shows_crystalline_order": false, "formation_energy_ev_per_atom": -2.982, "r2scan_gap_ev": 2.913, "hse06_gap_ev": 4.269, "relaxation": {"converged": true, "steps": 11, "energy_change_ev": -0.168, "largest_force_left_ev_per_angstrom": 0.054}, "structure_from_the_learned_potential": {"cubic_cell_side_angstrom": 10.626, "positions_angstrom": {"O": [[5.657, 8.855, 0.849], [10.029, 1.453, 6.238], [1.775, 9.038, 2.618], [0.482, 10.093, 4.773], [0.762, 4.557, 8.953], [7.555, 1.989, 7.137], [9.152, 4.17, 10.22], [9.533, 1.196, 8.753], [10.522, 9.582, 7.171], [3.066, 9.953, 6.014], [2.441, 2.5, 9.146], [1.67, 10.56, 8.493], [7.366, 9.471, 3.405], [6.879, 2.585, 9.592], [9.304, 6.209, 8.598], [0.79, 6.609, 2.554], [5.021, 3.166, 0.634], [4.532, 2.587, 5.555], [1.162, 0.746, 0.074], [9.409, 4.933, 2.128], [5.769, 3.958, 7.581], [7.181, 1.381, 4.177], [3.301, 7.098, 3.409], [6.021, 6.371, 1.585], [2.058, 7.282, 5.847], [5.167, 1.408, 7.984], [4.807, 6.992, 9.887], [7.675, 3.074, 1.392], [2.704, 7.251, 0.826], [2.411, 2.647, 1.179], [2.839, 4.239, 7.334], [9.951, 6.838, 0.385], [3.646, 4.538, 2.422], [10.325, 2.595, 1.34], [4.144, 5.553, 5.184], [8.097, 9.591, 0.903], [3.043, 5.149, 9.815], [6.474, 10.27, 9.471], [5.801, 10.264, 5.416], [8.889, 7.528, 2.621], [6.303, 0.914, 1.042], [7.409, 7.271, 10.115], [2.419, 7.64, 8.819], [8.484, 10.111, 5.6], [9.913, 9.931, 2.534], [6.154, 4.138, 3.898], [4.429, 2.014, 2.835], [4.829, 9.414, 7.737], [4.664, 7.964, 5.504], [9.41, 3.684, 7.631], [9.563, 8.787, 9.429], [3.832, 0.27, 9.846], [1.221, 0.966, 2.742]], "Sc": [[5.069, 5.622, 3.098], [1.958, 8.769, 7.217]], "Si": [[9.804, 4.681, 8.844], [6.462, 2.446, 0.517], [6.343, 2.52, 8.075], [8.553, 9.102, 2.381], [3.411, 7.022, 5.075], [0.737, 10.133, 3.186], [4.581, 9.48, 6.11], [5.984, 7.326, 0.309], [7.205, 10.475, 4.667], [3.191, 6.79, 9.942], [8.99, 7.298, 9.781], [6.622, 10.082, 0.452], [5.058, 0.002, 8.769], [2.287, 4.105, 8.849], [3.844, 3.103, 1.775], [10.023, 10.477, 5.897], [9.14, 2.11, 7.441], [1.079, 1.788, 1.379], [2.132, 7.489, 2.299], [2.376, 0.948, 9.559], [9.914, 6.457, 1.948], [9.144, 3.686, 1.121]], "Ti": [[5.67, 2.461, 4.103], [4.366, 4.133, 6.406], [10.444, 10.276, 8.955]]}}, "structure_relaxed_by_dft": {"cubic_cell_side_angstrom": 10.626, "positions_angstrom": {"O": [[5.696, 8.843, 0.872], [9.975, 1.492, 6.199], [1.756, 9.029, 2.653], [0.52, 10.132, 4.813], [0.765, 4.469, 8.973], [7.512, 2.018, 7.099], [9.143, 4.182, 10.226], [9.472, 1.184, 8.698], [10.433, 9.628, 7.153], [3.094, 9.921, 6.135], [2.512, 2.475, 9.175], [1.595, 10.557, 8.513], [7.308, 9.441, 3.37], [6.885, 2.558, 9.582], [9.348, 6.206, 8.593], [0.781, 6.605, 2.567], [4.994, 3.122, 0.598], [4.49, 2.594, 5.572], [1.227, 0.78, 0.116], [9.411, 4.929, 2.134], [5.728, 3.957, 7.603], [7.172, 1.382, 4.107], [3.3, 7.097, 3.403], [6.08, 6.368, 1.619], [2.094, 7.291, 5.856], [5.173, 1.375, 7.974], [4.817, 6.987, 9.923], [7.646, 3.101, 1.39], [2.673, 7.272, 0.819], [2.368, 2.767, 1.246], [2.838, 4.231, 7.34], [9.974, 6.815, 0.382], [3.73, 4.635, 2.345], [10.295, 2.573, 1.334], [4.172, 5.567, 5.186], [8.133, 9.608, 0.912], [3.034, 5.153, 9.825], [6.496, 10.287, 9.503], [5.762, 10.318, 5.368], [8.878, 7.516, 2.6], [6.324, 0.914, 1.075], [7.438, 7.272, 10.134], [2.465, 7.64, 8.801], [8.472, 10.111, 5.516], [9.885, 9.933, 2.627], [6.14, 4.082, 3.898], [4.386, 2.069, 2.852], [4.987, 9.358, 7.707], [4.69, 7.984, 5.432], [9.371, 3.701, 7.633], [9.585, 8.77, 9.437], [3.824, 0.182, 9.766], [1.224, 0.977, 2.762]], "Sc": [[5.13, 5.632, 3.143], [1.921, 8.733, 7.208]], "Si": [[9.817, 4.669, 8.851], [6.453, 2.437, 0.511], [6.307, 2.522, 8.074], [8.544, 9.088, 2.394], [3.427, 7.022, 5.063], [0.738, 10.138, 3.212], [4.616, 9.457, 6.116], [6.009, 7.307, 0.339], [7.175, 10.487, 4.604], [3.202, 6.792, 9.954], [9.012, 7.276, 9.786], [6.644, 10.08, 0.476], [5.1, 10.581, 8.742], [2.312, 4.078, 8.861], [3.852, 3.163, 1.775], [9.986, 10.525, 5.855], [9.089, 2.14, 7.398], [1.088, 1.822, 1.404], [2.127, 7.478, 2.31], [2.387, 0.912, 9.552], [9.918, 6.45, 1.95], [9.128, 3.688, 1.13]], "Ti": [[5.637, 2.434, 4.121], [4.357, 4.134, 6.395], [10.386, 10.283, 8.908]]}}, "run_times": ["a learned potential's quench at 7 K/ps in LAMMPS, 4 melts to a run, 4 runs (399 atoms): 3,523 to 4,602 s each on 4 vCPUs (AMD EPYC).", "a learned potential's quench of 6 small cells in LAMMPS (79 atoms): 193 s on 4 vCPUs (AMD EPYC).", "r²SCAN relaxation, 6 runs (79 to 82 atoms): 66 to 145 s each on 16 vCPUs (Intel Xeon).", "r²SCAN single point, 6 runs (79 to 82 atoms): 7 to 21 s each on 16 vCPUs (Intel Xeon).", "HSE06 single point, 6 runs (79 to 82 atoms): 18 to 39 s each on 16 vCPUs (Intel Xeon)."]}